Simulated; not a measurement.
{"formula": "LaMn2Al10", "space_group": "Cmcm", "property": "orbital make-up of the electronic states", "method": {"name": "r²SCAN, with Löwdin's projections of the states", "program": "our DFT code", "known_error": "In our tests on 61 crystals, our DFT code and VASP agreed within 0.05 eV on a centre and 1 point on a share nine times in ten, but another choice of orbitals often changes a share by 10 to 60% of itself, and typically moves a centre by 0.1 eV, or by 0.3 for an early metal's d and 0.7 for a metal's p."}, "notes": ["Our DFT code projects the states on free atoms' orbitals, made orthogonal by Löwdin's method, and our own script averages over energy, so counts and shares are approximate.", "A shell's centre is the mean energy of the middle 80% of its filled states, over all its element's atoms, and its marks are the means around their 10% and 90% points. Its count includes its share of the bonds, so a formally empty shell has one too.", "Energies are from the Fermi level, and states are counted down to −12 eV, or −17 for La 5d and Al 3p. A shell may have gaps between its marks, so its centre is a mean and needn't be a level. Weight in a distant band can pull a mark far out, and the centre too.", "Densities of states are of both spins, and are converged to about 5%, except beside narrow peaks and in dips. Those at the Fermi level are averaged over about 0.1 eV, so beside a steep edge they take in its tail.", "The rest of the states lies in shells that aren't named, such as most elements' outer s, or in no orbital, as between the atoms. Most metals' empty p shells aren't projected on, so their neighbours' counts and shares take in part of that weight.", "The d shell of La is wide enough to take in part of the neighbours' states, so its weight in the filled states and at the Fermi level can be too high.", "The f shell of La is empty in the free atom, so its count is mixed in from other states, and its weight in the filled states and at the Fermi level depends much on the projection.", "The remaining notes are on the crystal's structure and ground state.", "r²SCAN can give a metal moments that are too large, or that the real one lacks, and can choose the wrong order."], "structure": {"cell": {"a": 9.107, "b": 10.352, "c": 9.2}, "sites": [["La", "4c", 0, 0.1197, 0.25], ["Mn", "8d", 0.25, 0.25, 0], ["Al", "8e", 0.231, 0, 0], ["Al", "8f", 0, 0.1633, 0.6003], ["Al", "8f", 0, 0.3785, 0.0475], ["Al", "8g", 0.1495, 0.6274, 0.25], ["Al", "8g", 0.2333, 0.3643, 0.25]], "relaxed_in": "r²SCAN", "starting_structure": "a guess, made by putting other elements into another crystal's structure, and relaxing or resizing it with learned potentials"}, "values": {"filled_shells": {"La 5d": {"electrons_per_atom": 2.5, "centre_eV": -2.69, "lower_mark_eV": -6.3, "upper_mark_eV": -0.5}, "La 4f": {"electrons_per_atom": 0.2, "centre_eV": -1.4, "lower_mark_eV": -4.2, "upper_mark_eV": -0.2}, "Mn 3d": {"electrons_per_atom": 5.9, "centre_eV": -2.23, "lower_mark_eV": -4.1, "upper_mark_eV": -0.6}, "Al 3p": {"electrons_per_atom": 2.2, "centre_eV": -3.93, "lower_mark_eV": -8.3, "upper_mark_eV": -0.9}}, "states_at_the_fermi_level_per_eV_per_atom": 0.37, "mean_states_per_eV_per_atom_in_ranges_from_the_fermi_level": {"−1.5 to 0 eV": 0.47, "−0.3 to 0 eV": 0.43, "0 to 0.3 eV": 0.42, "0 to 1.5 eV": 0.46}, "shares_at_the_fermi_level_percent": {"Al 3p": 37, "Mn 3d": 34, "La 5d": 10, "La 4f": 2, "the rest": 17}, "states_at_the_fermi_level_per_eV_per_atom_of_its_element": {"La 5d": 0.47, "La 4f": 0.11, "Mn 3d": 0.83, "Al 3p": 0.18}}, "ground_state": {"method": "r²SCAN", "program": "our DFT code", "energy_above_hull_meV_per_atom": 0, "magnetic_order": "antiferromagnetic"}, "notes_on_the_results": {"notes": ["Within 1.5 eV of the Fermi level the density of states, per eV and atom and averaged over about 0.1 eV, is highest (0.59) at +1.40 eV. Within 1.5 eV of the Fermi level it is lowest (0.30) at +0.55 eV."]}, "run_times": {"this_property": ["Our DFT code, r²SCAN single point with density of states (52 atoms, 4×4×4 k-mesh, 392-point k-mesh for the density of states, spin-polarised): 9.8 min on 16 vCPUs (AMD EPYC)."]}}